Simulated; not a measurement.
{"series": "On surfaces of HfF₄, a metal atom takes 2 PMe₃", "what_changes": "the face or the site", "about": "These values are gathered from the members' own records, and the series may have further members that aren't given here. A pair of members is compared in the methods that have both. The methods disagree on it if two put it in opposite orders, each by more than any stated margin, and it's otherwise too close to tell if one is within that margin. Signs are counted likewise. A percentage is null where the mean size is within the margin. Agreement between methods doesn't show that they're right.", "quantities": [{"quantity": "the energy to take up the last ligand, in eV", "methods_and_checks": ["A model of a step in thermal atomic layer etching. Materials and reagents are varied systematically, so this pair needn't be a known or workable etch. Each value is the energy of its equation's right side less the left, so a large positive one is a very unfavourable step. What isn't in square brackets is a gas. Each gas is the one written molecule, though some would condense or form dimers, as those of Al and Ga do strongly. Plane-wave PAW DFT, with no zero-point terms. Learned potentials proposed the structures, r²SCAN+rVV10 converged them, and any other method is a single point on those. RPBE has no dispersion term, so can put a state that dispersion binds, as it does a large adsorbed molecule, far too high. This sort of step hasn't been checked against measurements on surfaces. With two or more ligands on the atom, one search alone can miss a far lower form. "], "members": [{"member": "HfF₄(100)", "note": "[Hf with 1 PMe₃] + PMe₃ → [Hf with 2 PMe₃]. PMe₃ is trimethylphosphine. By a learned potential, the surface with 2 PMe₃ on its Hf atom is metastable by about 0.7 eV.", "r²SCAN+rVV10": -0.54, "HSE06-D3(BJ)": -0.28, "rev-vdW-DF2": -0.15, "ωB97M-V": -0.59}, {"member": "HfF₄(100) with one added HfF₄ unit", "note": "[Hf with 1 PMe₃] + PMe₃ → [Hf with 2 PMe₃]. It starts from a rebuilt surface, 0.09 eV below the prepared one in r²SCAN+rVV10, in which the Hf atom has 6 F as neighbours. HSE06-D3(BJ), rev-vdW-DF2 and above all RPBE put the prepared surface below the rebuilt one, which shifts their values wherever only one side is rebuilt. With 2 PMe₃, 1 of the surface's own F has gone to a new site, and that state's energy includes this, on which the methods can differ much. PMe₃ is trimethylphosphine. By a learned potential, the surface with 2 PMe₃ on its Hf atom is metastable by about 0.8 eV.", "r²SCAN+rVV10": -1.21, "HSE06-D3(BJ)": -1.28, "rev-vdW-DF2": -1.12, "RPBE": -0.43, "ωB97M-V": -1.18}, {"member": "amorphous HfF₄", "note": "[Hf with 1 PMe₃] + PMe₃ → [Hf with 2 PMe₃]. PMe₃ is trimethylphosphine. By a learned potential, the surface with 2 PMe₃ on its Hf atom is metastable by about 0.4 eV. Its own record lists a doubt.", "r²SCAN+rVV10": -0.53, "HSE06-D3(BJ)": -0.54, "rev-vdW-DF2": -0.34, "RPBE": 0.84, "ωB97M-V": -0.52}]}, {"quantity": "the energy for the atom to leave with its ligands, in eV", "methods_and_checks": ["A model of a step in thermal atomic layer etching. Materials and reagents are varied systematically, so this pair needn't be a known or workable etch. Each value is the energy of its equation's right side less the left, so a large positive one is a very unfavourable step. What isn't in square brackets is a gas. Each gas is the one written molecule, though some would condense or form dimers, as those of Al and Ga do strongly. Plane-wave PAW DFT, with no zero-point terms. Learned potentials proposed the structures, r²SCAN+rVV10 converged them, and any other method is a single point on those. RPBE has no dispersion term, so can put a state that dispersion binds, as it does a large adsorbed molecule, far too high. This sort of step hasn't been checked against measurements on surfaces. With two or more ligands on the atom, one search alone can miss a far lower form. "], "members": [{"member": "HfF₄(100)", "note": "[Hf with 2 PMe₃] → [vacancy] + HfF₄(PMe₃)₂. By a learned potential, the surface with 2 PMe₃ on its Hf atom is metastable by about 0.7 eV.", "r²SCAN+rVV10": 4.2, "HSE06-D3(BJ)": 3.59, "rev-vdW-DF2": 2.88, "ωB97M-V": 4.31}, {"member": "HfF₄(100) with one added HfF₄ unit", "note": "[Hf with 2 PMe₃] → [vacancy] + HfF₄(PMe₃)₂. It starts from a rebuilt surface, 0.09 eV below the prepared one in r²SCAN+rVV10, in which the Hf atom has 6 F as neighbours. HSE06-D3(BJ), rev-vdW-DF2 and above all RPBE put the prepared surface below the rebuilt one, which shifts their values wherever only one side is rebuilt. With 2 PMe₃, 1 of the surface's own F has gone to a new site, and that state's energy includes this, on which the methods can differ much. By a learned potential, the surface with 2 PMe₃ on its Hf atom is metastable by about 0.8 eV.", "r²SCAN+rVV10": 3.13, "HSE06-D3(BJ)": 2.84, "rev-vdW-DF2": 2.38, "RPBE": 0.22, "ωB97M-V": 3.14}, {"member": "amorphous HfF₄", "note": "[Hf with 2 PMe₃] → [vacancy] + HfF₄(PMe₃)₂. By a learned potential, the surface with 2 PMe₃ on its Hf atom is metastable by about 0.4 eV. Its own record lists a doubt.", "r²SCAN+rVV10": 3.37, "HSE06-D3(BJ)": 3.17, "rev-vdW-DF2": 2.46, "ωB97M-V": 3.43}]}, {"quantity": "the energy of the whole removal from this site, in eV", "methods_and_checks": ["A model of a step in thermal atomic layer etching. Materials and reagents are varied systematically, so this pair needn't be a known or workable etch. Each value is the energy of its equation's right side less the left, so a large positive one is a very unfavourable step. What isn't in square brackets is a gas. Each gas is the one written molecule, though some would condense or form dimers, as those of Al and Ga do strongly. Plane-wave PAW DFT, with no zero-point terms. Learned potentials proposed the structures, r²SCAN+rVV10 converged them, and any other method is a single point on those. RPBE has no dispersion term, so can put a state that dispersion binds, as it does a large adsorbed molecule, far too high. This sort of step hasn't been checked against measurements on surfaces. With two or more ligands on the atom, one search alone can miss a far lower form. "], "members": [{"member": "HfF₄(100)", "note": "[surface] + 2 PMe₃ → [vacancy] + HfF₄(PMe₃)₂.", "r²SCAN+rVV10": 1.87, "HSE06-D3(BJ)": 1.5, "rev-vdW-DF2": 1.19, "RPBE": 0.05, "ωB97M-V": 1.99}, {"member": "HfF₄(100) with one added HfF₄ unit", "note": "[surface] + 2 PMe₃ → [vacancy] + HfF₄(PMe₃)₂. It starts from a rebuilt surface, 0.09 eV below the prepared one in r²SCAN+rVV10, in which the Hf atom has 6 F as neighbours. HSE06-D3(BJ), rev-vdW-DF2 and above all RPBE put the prepared surface below the rebuilt one, which shifts their values wherever only one side is rebuilt.", "r²SCAN+rVV10": 0.43, "ωB97M-V": 0.58}, {"member": "amorphous HfF₄", "note": "[surface] + 2 PMe₃ → [vacancy] + HfF₄(PMe₃)₂. Its own record lists a doubt.", "r²SCAN+rVV10": 1.22, "HSE06-D3(BJ)": 0.99, "rev-vdW-DF2": 0.72, "RPBE": -0.05, "ωB97M-V": 1.36}]}]}